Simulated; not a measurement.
{"formula": "Ca2BeGe2O7", "space_group": "P-42_1m", "property": "band gap", "method": {"name": "HSE06, without phonons or spin–orbit coupling, but for the values that name the coupling", "program": "dft", "known_error": "In our tests on crystals other than halides to which it gave 4 to 6 eV, HSE06 missed 14 measured band gaps by 0.4 eV on average, nearly always too narrow, and 28 edges of absorption by as much, either way."}, "notes": ["HSE06's band edges were sought on its k-mesh, at points where the ground state's bands lie at or near their edges, and where its own levels pointed to a narrower gap. So a place that symmetry doesn't fix is usually taken from those bands, and is only rough.", "Coordinates of k are in the reciprocal axes of the conventional cell."], "values": {"band_gap_eV": 5.62, "gap_type": "indirect", "valence_top_at": "near k = (0.29, 0.29, 0.47)", "conduction_bottom_at": "Γ", "least_direct_gap_eV": 5.75, "least_direct_gap_at": "Γ", "band_gap_with_spin_orbit_eV": 5.62}, "structure": {"cell": {"a": 7.56, "c": 5.15}, "sites": [["Ca", "4e", 0.163, 0.663, 0.4832], ["Be", "2a", 0, 0, 0], ["Ge", "4e", 0.3481, 0.8481, 0.0294], ["O", "2c", 0, 0.5, 0.8199], ["O", "4e", 0.3605, 0.8605, 0.6953], ["O", "8f", 0.0913, 0.1516, 0.8152]], "relaxed_in": "r²SCAN", "starting_structure": "a guess, made by putting other elements into another crystal's structure, and relaxing or resizing it with learned potentials"}, "ground_state": {"method": "r²SCAN", "program": "dft", "energy_above_hull_meV_per_atom": 0, "band_gap_eV": 4.49, "magnetic_order": "none"}, "notes_on_the_results": {"notes": ["Spin–orbit coupling doesn't change the gap in r²SCAN on this structure, and so is taken not to change HSE06's."]}, "run_times": {"this_property": ["HSE06 single point with band energies (24 atoms, 16 k-points, bands at 2 k-points): 45 s on 16 vCPUs (Intel Xeon).", "r²SCAN+SOC single point with band energies (24 atoms, 45 k-points, with a search for the band edges over many further k-points): 84 s on 16 vCPUs (Intel Xeon).", "Together these used 34 vCPU-minutes.", "Of these, the runs added for a study of the band edges with spin–orbit coupling (methods run: r²SCAN+SOC) used 22 vCPU-minutes.", "A calculation may also rest on runs that weren't added for it."]}}